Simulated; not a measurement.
{"material": "C2/m CuAl(001) on Fm-3m NiO(100)", "family": "metals on semiconductors and insulators", "design": {"substrate": "NiO", "film": "CuAl", "fit": 1}, "method": "One abrupt interface between two stoichiometric slabs in vacuum, at 0 K, with the film strained to the substrate. Indices are on the axes of each space group's standard setting. Each crystal was relaxed beforehand in r²SCAN+rVV10 in VASP. The learned potential PET-MAD ranked its faces and endings, and with D3 chose the arrangement, and but for magnetic metals and some other magnets set the film's thinning and inner displacements and each slab's far face, which DFT holds as they are. r²SCAN+rVV10 in our DFT code (PAW, 480 eV, dipole correction) relaxed up to 6 Å on each side of the interface, and the same atoms of each slab alone, for up to three pairs of endings. The values are those of the pair with the highest work of separation less the cost of its two cuts, which is the potential's less what the bare slabs gain in DFT. Band edges are those of the unstrained bulk crystals in HSE06, plus any spin–orbit shift from r²SCAN in VASP, lined up by the atoms' potentials in each slab's middle, and followed to the interface along any field there.", "check_against_measurements": {"summary": "The barriers were compared with published measurements on 249 pairs, whatever face was measured and with a pair's two barriers related by its measured gap, and were 0.45 eV off for electrons and 0.53 for holes (root mean square), with the largest misses on wide gaps. Their differences between two substrates under one metal beat predicting none, though for electrons only narrowly without the gaps of over 5 eV, but those between two metals on one substrate didn't: they were 0.44 eV off against 0.38, though 70% of those measured at 0.2 eV or more had the right sign. The works were compared with those of 62 pairs, mostly from liquid drops on ceramics or glass and then raised by 28% (the median by which the solid metals' calculated surface energies exceed their liquids' measured surface tensions), and were 0.76 J/m² too high on average, most of all on nitrides, SiC and diamond, and their differences were worse than predicting none (1.04 against 0.54 J/m²). The dipole is unchecked. Where two metals' barriers were calculated to differ by 0.65 eV or more, the measured difference was typically a third of that, so a ranking of metals is the calculation's, and may not hold in real contacts. The 25 electron barriers that were calculated at 0.6 eV or less, with 1.5 eV or more for holes, were 0.5 eV too low on average. About a fifth of the library was added after this comparison: most of its magnets, ordered alloys and semimetals, every crystal of over 24 atoms, and those with Pr, Nd or a noble gas. Eleven electron barriers with those metals, seven of them Cr's, were then 0.77 eV off, or 0.43 without Cr on BN, which was 2.2 eV too low. Three more were stopped unfinished.", "properties": {"electron barrier": {"bar": "missed, with an error in a change of substrate of 0.63 eV, against a bar of 0.40 and 1.31 for predicting no change", "least_change_taken_as_resolved": "0.65 eV"}, "hole barrier": {"bar": "missed, with an error in a change of substrate of 0.80 eV, against a bar of 0.40 and 1.71 for predicting no change", "least_change_taken_as_resolved": "0.8 eV"}}, "failed": {"a barrier's change between two metals on one substrate": "an error of 0.44 eV, against a bar of 0.40 and 0.38 for predicting no change", "work of separation": "an error in a change of 1.04 J/m², against a bar of 0.45 and 0.54 for predicting no change"}}, "known_limit": "Against measurements of liquid metals on crystals with a gap, this method's works of separation did worse than predicting no change. They are those of ideal, clean faces, and can be many times the measured ones, above all on diamond, SiC and nitrides. Our DFT code often warns that a k-mesh, which is shifted off Γ, lacks the crystal's symmetry. For 107 bulk crystals with that warning, the HSE06 gaps were within 0.1 eV of VASP's. Its effect on the slabs is untested.", "warnings": ["HSE06 can miss a magnet's gap by over 1 eV. It makes those of iron(III)'s and chromium(III)'s oxides too wide, and those of manganese(II)'s compounds too narrow.", "Nothing tests how far the two crystals would react in time, or whether this interface could be grown. Other faces, endings or oxygen contents can give very different values."], "substrate": {"formula": "NiO", "space_group": "Fm-3m", "lattice_lengths_A": [4.149, 4.149, 4.149], "face": "(100)", "cells_in_the_ending": 1, "outer_planes_before_relaxing": "Ni₂O₂, Ni₂O₂ at 2.1 Å", "on_the_relaxed_bare_face": "each element's outermost atom lies at a depth of 0.0 Å for O and 0.0 Å for Ni", "space_group_note": "The group is that without the spins. The cell was relaxed in a magnetic order of lower symmetry.", "hse06_gap_eV": 4.63, "r2scan_rvv10_gap_without_spin_orbit_coupling_eV": 2.4, "spin_orbit_coupling_included": false, "bare_ionisation_energy_eV": 6.06, "bare_electron_affinity_eV": 1.43}, "film": {"formula": "CuAl", "space_group": "C2/m", "lattice_lengths_A": [11.932, 4.062, 6.834], "face": "(001)", "cells_in_the_ending": 1, "outer_planes_before_relaxing": "CuAl₂, Cu₂ at 1.3 Å, Al₂ at 2.7 Å", "on_the_relaxed_bare_face": "each element's outermost atom lies at a depth of 0.0 Å for Al and 0.0 Å for Cu", "note": "The lattice lengths are the unstrained crystal's, and the bare levels the strained film's.", "bare_work_function_eV": 4.06}, "fit": "2 cells of CuAl(001) on 3 of NiO(100), with [1-10] along [01-3], in 51.6 Å² and 168 atoms; the film is strained by +4.3% and +2.1% in the plane and −2.3% along its normal", "values": {"electron_barrier_eV": 1.81, "hole_barrier_eV": 2.82, "work_of_separation_J_per_m2": 2.47, "shortest_distance_across_A": 1.87, "interface_dipole_eV": 0.82}, "standard_errors": {"work_of_separation_J_per_m2": 0.39, "electron_barrier_eV": 0.36, "hole_barrier_eV": 0.36, "interface_dipole_eV": 0.02, "shortest_distance_across_A": 0.06}, "definitions": {"electron_barrier_eV": "The substrate's conduction edge less the Fermi level.", "hole_barrier_eV": "The Fermi level less the substrate's valence edge.", "work_of_separation_J_per_m2": "The energy to part the interface into two relaxed slabs, with the film still strained.", "shortest_distance_across_A": "The shortest distance between an atom of the substrate and one of the film.", "interface_dipole_eV": "How far joining raises the film's levels against the substrate's, from where a common vacuum level puts them.", "standard_errors": "Rough allowances for tied endings, a field in a slab, charge in r²SCAN's bands or a semimetal's gap on the k-mesh. They aren't statistical, and leave out the method's own error."}, "search": ["the learned potential PET-MAD, with D3's dispersion, relaxed 30 placings of 3 pairs of endings, and has a work of separation of 1.47 J/m² for this one", "NiO ends, before relaxing and in one cell of its face, in Ni₂O₂, Ni₂O₂ at 2.1 Å", "CuAl ends, before relaxing and in one cell of its face, in CuAl₂, Cu₂ at 1.3 Å, Al₂ at 2.7 Å", "the potential has no spin, and was given Mg in place of Ni"], "other_endings": ["in the same DFT with CuAl ending in Cu₂, Al₂ at 1.4 Å, Al at 1.7 Å, Cu₂ at 3.0 Å, which ranks 0.60 J/m² behind: electron barrier 2.46 eV, hole barrier 2.17 eV, dipole +0.57 eV and work of separation 1.87 J/m², with a bare work function of 4.46 eV for CuAl and Cu–O nearest across (its joined cell's furthest atom, of Cu, moved 0.18 Å)", "in the same DFT with CuAl ending in Cu₂, CuAl₂ at 1.3 Å, Cu₂ at 2.7 Å, which ranks 0.94 J/m² behind: electron barrier 2.54 eV, hole barrier 2.09 eV, dipole +0.86 eV and work of separation 1.68 J/m², with a bare work function of 4.84 eV for CuAl and Cu–O nearest across (its joined cell's furthest atom, of Cu, moved 0.23 Å; less sure, for moments that reversed or collapsed)", "another pair of endings ties with the first, in this ranking or in the potential's alone, so its values could have come first"], "bonding": "shortest distance across 1.87 Å (Al–O, the film's atom first); contacts within 1.17 times their covalent radii and 0.7 Å of both atoms' shortest: Al–O 7.7 per nm² at 1.87–1.88 Å, Cu–O 3.9 per nm² at 2.19 Å, Al–Ni 7.7 per nm² at 2.53 Å, Cu–Ni 7.7 per nm² at 2.76–2.80 Å", "magnetism": ["bulk NiO is antiferromagnetic, with 1.6 µB on Ni, which came lowest from 3 collinear starts in VASP's r²SCAN before it was relaxed, by 170 meV for each magnetic atom; longer and non-collinear orders weren't tried, and the real crystal's may differ", "in our DFT code's spheres, which differ from VASP's, its magnetic atoms nearest the interface have 1.3 to 1.4 µB on Ni, against 1.6 µB on Ni at the bare face; inside the slab they have 1.6 µB on Ni", "NiO's cells are counted as magnetic ones, and its slab's moments needn't cancel", "with spins started as in the bulk, the joined cell has 0.0 µB, and its parts 0.0"], "moments_of_the_structures_atoms_bohr_magnetons": [1.56, 0.06, -1.56, -0.06, 1.58, -0.03, -1.58, 0.03, 1.56, 0.0, -1.57, -0.0, 1.57, -0.0, -1.57, 0.0, 1.57, 0.0, -1.57, -0.0, 1.57, 0.0, -1.57, 0.0, 1.57, 0.01, -1.57, -0.01, 1.58, -0.01, -1.58, 0.0, 1.32, -0.02, -1.41, 0.04, 1.56, 0.06, -1.56, -0.06, 1.58, -0.03, -1.58, 0.03, 1.56, 0.0, -1.57, -0.0, 1.57, -0.0, -1.57, 0.0, 1.57, -0.0, -1.57, -0.0, 1.57, -0.0, -1.57, -0.0, 1.57, 0.01, -1.57, 0.01, 1.58, -0.0, -1.55, 0.02, 1.37, -0.05, -1.32, 0.02, 1.56, 0.06, -1.56, -0.06, 1.58, -0.03, -1.58, 0.03, 1.56, -0.0, -1.57, -0.0, 1.57, -0.0, -1.57, 0.0, 1.57, 0.0, -1.57, 0.0, 1.57, -0.0, -1.57, 0.0, 1.57, -0.01, -1.57, -0.01, 1.55, -0.02, -1.58, 0.01, 1.41, -0.04, -1.37, 0.05, 0.0, 0.0, -0.0, 0.0, 0.0, 0.0, -0.0, -0.0, -0.0, -0.0, -0.0, 0.0, 0.0, 0.0, 0.0, 0.0, -0.0, 0.0, -0.0, -0.0, -0.0, 0.0, 0.0, -0.0, 0.0, 0.01, -0.0, -0.0, -0.0, -0.0, -0.0, -0.0, 0.0, -0.0, -0.0, -0.0, 0.0, 0.0, 0.0, 0.0, 0.0, -0.0, -0.0, -0.0, -0.0, -0.0, 0.0, -0.0, 0.0, 0.0, 0.0, -0.0, -0.0, 0.0, -0.0, -0.01, 0.0, 0.0, 0.0, 0.0], "structure": {"cell_A": [[2.936, 5.862, 0.0], [-5.873, 5.862, 0.0], [0.0, 0.0, 48.0]], "symbols": "Ni O Ni O Ni O Ni O Ni O Ni O Ni O Ni O Ni O Ni O Ni O Ni O Ni O Ni O Ni O Ni O Ni O Ni O Ni O Ni O Ni O Ni O Ni O Ni O Ni O Ni O Ni O Ni O Ni O Ni O Ni O Ni O Ni O Ni O Ni O Ni O Ni O Ni O Ni O Ni O Ni O Ni O Ni O Ni O Ni O Ni O Ni O Ni O Ni O Ni O Ni O Ni O Ni O Ni O Cu Cu Al Al Al Cu Cu Al Cu Al Cu Cu Al Al Al Cu Cu Al Cu Al Cu Cu Al Al Al Cu Cu Al Cu Al Cu Cu Al Al Al Cu Cu Al Cu Al Cu Cu Al Al Al Cu Cu Al Cu Al Cu Cu Al Al Al Cu Cu Al Cu Al", "substrate_atoms": 108, "positions_from_the_learned_potential_A": [[-2.94, 11.7, 7.15], [-1.47, 7.3, 7.14], [-2.94, 8.77, 7.15], [-1.47, 10.24, 7.14], [-1.47, 7.3, 9.25], [-2.94, 8.77, 9.27], [-1.47, 10.23, 9.25], [-2.94, 11.7, 9.27], [-2.94, 8.77, 11.35], [-1.47, 10.23, 11.37], [-2.94, 11.7, 11.35], [-1.47, 7.3, 11.37], [-1.47, 10.23, 13.46], [-2.94, 11.7, 13.46], [-1.47, 7.3, 13.46], [-2.94, 8.77, 13.46], [-2.94, 11.7, 15.53], [-1.47, 7.31, 15.53], [-2.94, 8.77, 15.53], [-1.47, 10.24, 15.53], [-1.47, 7.31, 17.61], [-2.94, 8.78, 17.61], [-1.47, 10.24, 17.61], [-2.94, 11.71, 17.61], [-2.93, 8.78, 19.72], [-1.47, 10.24, 19.71], [-2.94, 11.71, 19.71], [-1.47, 7.31, 19.71], [-1.48, 10.23, 21.8], [-2.94, 11.71, 21.84], [-1.46, 7.32, 21.83], [-2.92, 8.79, 21.82], [-2.89, 5.88, 23.87], [-1.46, 7.32, 23.9], [-2.97, 8.74, 24.1], [-4.39, 4.39, 24.12], [-0.0, 5.84, 7.15], [-4.41, 7.3, 7.14], [-0.0, 2.91, 7.15], [1.47, 4.37, 7.14], [-4.41, 7.3, 9.25], [-0.0, 2.91, 9.27], [1.47, 4.37, 9.25], [-0.0, 5.84, 9.27], [-0.0, 2.91, 11.35], [1.47, 4.37, 11.37], [-0.0, 5.84, 11.35], [-4.41, 7.3, 11.37], [1.47, 4.37, 13.46], [0.0, 5.84, 13.46], [-4.4, 7.3, 13.46], [0.0, 2.91, 13.46], [0.0, 5.84, 15.53], [-4.4, 7.31, 15.53], [0.0, 2.91, 15.53], [1.47, 4.38, 15.53], [-4.4, 7.31, 17.61], [0.0, 2.92, 17.61], [1.47, 4.38, 17.61], [0.0, 5.85, 17.61], [0.0, 2.92, 19.71], [1.47, 4.38, 19.71], [0.0, 5.85, 19.72], [-4.41, 7.31, 19.7], [1.48, 4.39, 21.83], [0.02, 5.86, 21.82], [-4.4, 7.32, 21.79], [-0.01, 2.9, 21.79], [-2.94, 11.7, 24.01], [-4.41, 7.3, 23.8], [0.04, 2.95, 23.86], [1.48, 4.39, 23.91], [-2.94, 5.84, 7.15], [1.47, 7.3, 7.14], [-0.0, 8.77, 7.15], [-1.47, 4.37, 7.14], [1.47, 7.3, 9.25], [-0.0, 8.77, 9.27], [-1.47, 4.37, 9.25], [-2.94, 5.84, 9.27], [-0.0, 8.77, 11.35], [-1.47, 4.37, 11.37], [-2.94, 5.84, 11.35], [1.47, 7.3, 11.37], [-1.47, 4.37, 13.46], [-2.94, 5.84, 13.46], [1.47, 7.3, 13.46], [0.0, 8.77, 13.46], [-2.94, 5.84, 15.53], [1.47, 7.31, 15.53], [0.0, 8.77, 15.53], [-1.47, 4.38, 15.53], [1.47, 7.31, 17.61], [0.0, 8.78, 17.61], [-1.47, 4.38, 17.61], [-2.94, 5.85, 17.61], [-0.0, 8.78, 19.71], [-1.47, 4.38, 19.7], [-2.93, 5.85, 19.71], [1.47, 7.31, 19.71], [-1.46, 4.39, 21.79], [-2.95, 5.83, 21.79], [1.46, 7.3, 21.8], [-0.0, 8.78, 21.84], [-0.03, 5.81, 24.1], [-1.46, 1.46, 24.12], [-0.01, 8.77, 24.01], [-1.47, 4.37, 23.8], [0.35, 6.2, 40.86], [-5.86, 5.85, 40.77], [-1.34, 4.51, 39.89], [1.41, 4.32, 39.88], [-1.2, 1.71, 39.47], [0.26, 3.18, 38.15], [-0.03, 5.82, 38.17], [-4.74, 6.98, 37.0], [-1.37, 1.55, 36.94], [1.99, 4.91, 36.94], [0.25, 3.16, 35.68], [-0.01, 5.85, 35.62], [-1.4, 1.49, 34.41], [-1.4, 4.46, 34.21], [1.55, 4.49, 34.0], [-5.71, 5.99, 32.79], [-0.11, 2.82, 32.73], [1.1, 6.94, 31.51], [1.51, 4.43, 31.47], [-1.01, 4.84, 31.43], [-5.67, 6.05, 30.18], [-0.07, 2.84, 30.14], [1.5, 4.41, 29.03], [1.45, 7.29, 28.76], [-1.42, 4.42, 28.54], [0.11, 5.96, 27.21], [2.72, 5.62, 27.17], [0.88, 3.79, 26.46], [-4.48, 7.23, 26.08], [-1.18, 1.73, 26.04], [-2.58, 9.13, 40.86], [-2.93, 2.92, 40.77], [-4.27, 7.45, 39.89], [-1.53, 7.25, 39.88], [-4.14, 4.64, 39.47], [-2.67, 6.11, 38.15], [-2.97, 8.75, 38.17], [-1.81, 4.04, 37.0], [-4.3, 4.49, 36.94], [-0.94, 7.84, 36.94], [-2.68, 6.09, 35.68], [-2.95, 8.78, 35.62], [-4.34, 4.43, 34.41], [-4.33, 7.39, 34.21], [-1.39, 7.42, 34.0], [-2.78, 3.06, 32.79], [-3.04, 5.75, 32.73], [-1.84, 9.87, 31.51], [-1.42, 7.36, 31.47], [-3.94, 7.77, 31.43], [-2.73, 3.12, 30.18], [-3.01, 5.77, 30.14], [-1.43, 7.34, 29.03], [-1.49, 10.22, 28.76], [-4.36, 7.36, 28.54], [-2.83, 8.89, 27.21], [-0.22, 8.55, 27.17], [-2.07, 6.71, 26.47], [-1.54, 4.3, 26.08], [-4.12, 4.66, 26.04]], "relaxed_positions_A": [[-2.94, 11.7, 7.15], [-1.47, 7.3, 7.14], [-2.94, 8.77, 7.15], [-1.47, 10.24, 7.14], [-1.47, 7.3, 9.25], [-2.94, 8.77, 9.27], [-1.47, 10.23, 9.25], [-2.94, 11.7, 9.27], [-2.94, 8.77, 11.35], [-1.47, 10.23, 11.37], [-2.94, 11.7, 11.35], [-1.47, 7.3, 11.37], [-1.47, 10.23, 13.46], [-2.94, 11.7, 13.46], [-1.47, 7.3, 13.46], [-2.94, 8.77, 13.46], [-2.94, 11.7, 15.53], [-1.47, 7.31, 15.53], [-2.94, 8.77, 15.53], [-1.47, 10.24, 15.53], [-1.47, 7.31, 17.61], [-2.94, 8.78, 17.61], [-1.47, 10.24, 17.61], [-2.94, 11.71, 17.61], [-2.94, 8.78, 19.71], [-1.48, 10.24, 19.71], [-2.94, 11.71, 19.71], [-1.47, 7.31, 19.71], [-1.48, 10.25, 21.8], [-2.97, 11.69, 21.8], [-1.48, 7.31, 21.8], [-2.93, 8.79, 21.82], [-2.95, 5.83, 23.88], [-1.47, 7.31, 24.01], [-2.99, 8.73, 24.0], [-4.44, 4.35, 24.0], [-0.0, 5.84, 7.15], [-4.41, 7.3, 7.14], [-0.0, 2.91, 7.15], [1.47, 4.37, 7.14], [-4.41, 7.3, 9.25], [-0.0, 2.91, 9.27], [1.47, 4.37, 9.25], [-0.0, 5.84, 9.27], [-0.0, 2.91, 11.35], [1.47, 4.37, 11.37], [-0.0, 5.84, 11.35], [-4.41, 7.3, 11.37], [1.47, 4.37, 13.46], [0.0, 5.84, 13.46], [-4.4, 7.3, 13.46], [0.0, 2.91, 13.46], [0.0, 5.84, 15.53], [-4.4, 7.31, 15.53], [0.0, 2.91, 15.53], [1.47, 4.38, 15.53], [-4.4, 7.31, 17.61], [0.0, 2.92, 17.61], [1.47, 4.38, 17.61], [0.0, 5.85, 17.61], [-0.0, 2.91, 19.69], [1.47, 4.38, 19.71], [-0.0, 5.85, 19.71], [-4.41, 7.31, 19.68], [1.46, 4.38, 21.8], [0.01, 5.86, 21.82], [-4.42, 7.31, 21.74], [-0.01, 2.92, 21.75], [-2.92, 11.73, 24.02], [-4.42, 7.3, 23.72], [-0.01, 2.9, 23.88], [1.46, 4.38, 24.01], [-2.94, 5.84, 7.15], [1.47, 7.3, 7.14], [-0.0, 8.77, 7.15], [-1.47, 4.37, 7.14], [1.47, 7.3, 9.25], [-0.0, 8.77, 9.27], [-1.47, 4.37, 9.25], [-2.94, 5.84, 9.27], [-0.0, 8.77, 11.35], [-1.47, 4.37, 11.37], [-2.94, 5.84, 11.35], [1.47, 7.3, 11.37], [-1.47, 4.37, 13.46], [-2.94, 5.84, 13.46], [1.47, 7.3, 13.46], [0.0, 8.77, 13.46], [-2.94, 5.84, 15.53], [1.47, 7.31, 15.53], [0.0, 8.77, 15.53], [-1.47, 4.38, 15.53], [1.47, 7.31, 17.61], [0.0, 8.78, 17.61], [-1.47, 4.38, 17.61], [-2.94, 5.85, 17.61], [-0.01, 8.77, 19.71], [-1.47, 4.38, 19.68], [-2.94, 5.85, 19.69], [1.46, 7.31, 19.71], [-1.48, 4.38, 21.74], [-2.95, 5.85, 21.75], [1.46, 7.31, 21.8], [-0.03, 8.76, 21.8], [-0.05, 5.8, 24.0], [-1.5, 1.42, 24.0], [0.01, 8.8, 24.02], [-1.48, 4.37, 23.72], [0.36, 6.2, 40.66], [-5.86, 5.85, 40.57], [-1.33, 4.51, 39.69], [1.41, 4.32, 39.67], [-1.2, 1.71, 39.27], [0.27, 3.18, 37.95], [-0.03, 5.82, 37.97], [-4.74, 6.97, 36.8], [-1.37, 1.55, 36.74], [2.0, 4.91, 36.74], [0.25, 3.16, 35.48], [-0.01, 5.85, 35.42], [-1.4, 1.49, 34.21], [-1.39, 4.45, 34.01], [1.55, 4.48, 33.8], [-5.71, 5.99, 32.59], [-0.1, 2.82, 32.53], [1.1, 6.94, 31.3], [1.52, 4.42, 31.26], [-1.0, 4.84, 31.23], [-5.68, 6.03, 30.0], [-0.06, 2.85, 29.94], [1.47, 4.39, 28.74], [1.47, 7.31, 28.54], [-1.43, 4.42, 28.35], [0.1, 5.95, 27.03], [2.77, 5.68, 27.01], [1.13, 4.04, 25.84], [-4.44, 7.28, 25.9], [-1.17, 1.75, 25.81], [-2.58, 9.13, 40.66], [-2.92, 2.92, 40.57], [-4.27, 7.44, 39.69], [-1.53, 7.25, 39.67], [-4.13, 4.64, 39.27], [-2.67, 6.11, 37.95], [-2.97, 8.75, 37.97], [-1.8, 4.04, 36.8], [-4.3, 4.48, 36.74], [-0.94, 7.84, 36.74], [-2.68, 6.09, 35.48], [-2.94, 8.78, 35.42], [-4.34, 4.42, 34.21], [-4.33, 7.38, 34.01], [-1.38, 7.41, 33.8], [-2.77, 3.06, 32.59], [-3.04, 5.75, 32.53], [-1.84, 9.87, 31.3], [-1.42, 7.36, 31.26], [-3.94, 7.77, 31.23], [-2.75, 3.1, 30.0], [-2.99, 5.79, 29.94], [-1.46, 7.32, 28.74], [-1.47, 10.24, 28.54], [-4.36, 7.35, 28.35], [-2.84, 8.88, 27.03], [-0.17, 8.61, 27.01], [-1.81, 6.97, 25.84], [-1.5, 4.35, 25.9], [-4.11, 4.68, 25.81]], "largest_force_eV_per_A": 0.041}, "run_times": ["structure search with the learned potential PET-MAD and D3 (168 atoms): 319 s on 16 vCPUs (AMD EPYC).", "r²SCAN+rVV10 potentials and edges of a bulk crystal in our DFT code (4 atoms): 7 s on 16 vCPUs (AMD EPYC).", "HSE06 band edges of a bulk crystal in our DFT code (4 atoms): 9 s on 16 vCPUs (AMD EPYC).", "r²SCAN+rVV10 relaxation of a slab in our DFT code, 7 runs (60 to 168 atoms): 69 to 4,073 s each on 16 vCPUs (AMD EPYC).", "r²SCAN+rVV10 single point of a slab in our DFT code, 2 runs (168 atoms): 659 to 776 s each on 60 vCPUs (Intel Xeon).", "r²SCAN+rVV10 single point of a slab in our DFT code, 4 runs (60 to 108 atoms): 50 to 356 s each on 16 vCPUs (AMD EPYC).", "r²SCAN+rVV10 single point of a slab in our DFT code (168 atoms): 8,467 s on 60 vCPUs (AMD EPYC)."]}